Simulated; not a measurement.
{"series": "Adsorption of the hydrogen halides on bare bixbyite In₂O₃(111)", "what_changes": "the halogen", "about": "These values are gathered from the members' own records, and the series may have further members that aren't given here. A pair of members is compared in the methods that have both. The methods disagree on it if two put it in opposite orders, each by more than any stated margin, and it's otherwise too close to tell if one is within that margin. Signs are counted likewise. A percentage is null where the mean size is within the margin. Agreement between methods doesn't show that they're right.", "quantities": [{"quantity": "adsorption energy, in eV", "methods_and_checks": ["Plane-wave PAW DFT, with one adsorbate in a periodic slab's cell. A learned potential proposed the poses, r²SCAN+rVV10 relaxed the best, and the other functionals took its lowest structure, which they relaxed again on metals and left as it was elsewhere, so another form may be lower in them. Each value is for the lowest structure found in which the adsorbate stays whole, counted from the clean slab and the free adsorbate, and is negative for binding. A member that reacted in every start, or in effect in its lowest structure, is missing. Reactions weren't searched for and no barrier was calculated, so a member with no remark on a lower product may be only metastable too. Members can also differ in their cell, as each one's coverage shows, and unlike surfaces in their slab's thickness and in how fully they're ended."], "members": [{"member": "HF", "note": "0.6 per nm²; no bond to the surface; the search also met a lower product of a reaction, at -2.17 eV in r²SCAN+rVV10; its class is unchecked against measurements", "r²SCAN+rVV10": -0.31, "rev-vdW-DF2": -0.22, "RPBE-D3": -0.18, "HSE06-D3": -0.23, "ωB97M-V": -0.28}, {"member": "HCl", "note": "0.6 per nm²; no bond to the surface; the search also met a lower product of a reaction, at -2.81 eV in r²SCAN+rVV10; its class is unchecked against measurements", "r²SCAN+rVV10": -0.4, "rev-vdW-DF2": -0.31, "RPBE-D3": -0.29, "HSE06-D3": -0.37, "ωB97M-V": -0.4}, {"member": "HBr", "note": "0.6 per nm²; Br partly bonded to the surface's In at 3.25 Å; the search also met a lower product of a reaction, at -3.06 eV in r²SCAN+rVV10; its class is unchecked against measurements", "r²SCAN+rVV10": -0.49, "rev-vdW-DF2": -0.39, "RPBE-D3": -0.38, "HSE06-D3": -0.49, "ωB97M-V": -0.49}], "agreement": {"margin": 0.05, "all methods": {"on_each_member's_sign": {"agree": 3, "disagree": 0}, "on_each_pair's_order": {"agree": 3, "disagree": 0}}, "rev-vdW-DF2 against r²SCAN+rVV10": {"on_each_member's_sign": {"agree": 3, "disagree": 0}, "on_each_pair's_order": {"agree": 3, "disagree": 0}, "mean_difference": 0.0933, "mean_absolute_difference_as_percent_of_the_mean_size": 23.3, "mean_absolute_difference_in_changes_between_members_as_percent_of_their_mean_size": 5.6}, "RPBE-D3 against r²SCAN+rVV10": {"on_each_member's_sign": {"agree": 3, "disagree": 0}, "on_each_pair's_order": {"agree": 3, "disagree": 0}, "mean_difference": 0.117, "mean_absolute_difference_as_percent_of_the_mean_size": 29.2, "mean_absolute_difference_in_changes_between_members_as_percent_of_their_mean_size": 11.1}, "HSE06-D3 against r²SCAN+rVV10": {"on_each_member's_sign": {"agree": 3, "disagree": 0}, "on_each_pair's_order": {"agree": 3, "disagree": 0}, "mean_difference": 0.0367, "mean_absolute_difference_as_percent_of_the_mean_size": 9.2, "mean_absolute_difference_in_changes_between_members_as_percent_of_their_mean_size": 44.4}, "ωB97M-V against r²SCAN+rVV10": {"on_each_member's_sign": {"agree": 3, "disagree": 0}, "on_each_pair's_order": {"agree": 3, "disagree": 0}, "mean_difference": 0.01, "mean_absolute_difference_as_percent_of_the_mean_size": 2.5, "mean_absolute_difference_in_changes_between_members_as_percent_of_their_mean_size": 16.7}}}]}